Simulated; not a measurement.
{"property": "segregation of a dopant, solute or vacancy to a planar fault", "host": "ZrN", "host_structure": "rock-salt", "fault": "coherent twin boundary through the cations on (1 1 1)", "guest": "Mo on a site of Zr", "series": ["Guests on sites of Zr at the coherent twin boundary through the cations on (1 1 1) in rock-salt ZrN"], "definition": "A segregation energy is that of the cell with the guest at a site, less that with it at the reference, 8.0 Å from the fault's middle. A negative one means that the fault binds the guest. The crystal is mirrored across the boundary.", "method": "r²SCAN, with plane waves and PAW, in a fixed periodic cell of 252 sites, in which the faults lie 19 Å apart and the guest 9.7 Å from its images. The learned potential PET-MAD, which knows no charge, relaxed 12 starts, with the guest or its neighbours pushed off each site. r²SCAN relaxed every atom, from each ideal site, keeping each start's symmetry. The plane waves faded out smoothly about a cutoff of 510 eV, with Gaussian smearing of 0.2 eV, and energies are taken to zero width. It was relaxed on 3×3×1 k-points, and its energy is on 8×8×2. The DFT code's search for lower electronic states ran on each final structure, on the coarser mesh, and included magnetic ones. PBEsol and RPBE repeated the main sites as single points on r²SCAN's structures, at 480 and 480 eV. The structures were scaled by 0.993 for PBEsol and 1.007 for RPBE, which brings the pure host to that functional's own volume. There is no spin–orbit coupling, and no vibration or temperature. Neighbours are listed out to 2.80 Å, or to 1.22 times the nearest one's distance if that is more. As the guest left the centre of a far site, it was also pushed that way at each site where it had stayed at the centre, and relaxed again. The guest was also pushed 0.3 Å and relaxed again, at the twin's own site along the normal and both ways in the plane, and at the farthest site along the normal.", "known_errors": "These segregation energies haven't been checked against measurements. Wider or longer cells, or denser k-meshes, moved the energies of ten substitutional solutes in nonmagnetic elemental metals by 0.005 eV (5%) on average, and at most by 0.02. Larger cells weren't tried in compounds. A search with three times the starts and no symmetry changed one of 13 cases drawn at random, none of them an interstitial, by over 0.01 eV. That was Ni in TiN, by 0.06, which can leave its site in several directions. A metal's expansion is an estimate, corrected by the finer mesh's stress and a guessed stiffness, and can differ by 0.05 Å from its relaxed structure's.", "doubts": ["Some of these results are doubtful; see the notes after them."], "segregation_energy_on_the_site_nearest_the_fault's_middle_eV": {"r2SCAN": 0.359, "PBEsol": 0.143, "RPBE": 0.239}, "agreement": "The methods agree on the sign. They span 0.216, or 87% of their mean size.", "lowest_site_near_the_fault": {"height_ang": -2.68, "segregation_energy_eV": {"r2SCAN": 0.027, "PBEsol": 0.06, "RPBE": 0.041}}, "sites": [{"height_ang": 0.0, "segregation_energy_eV": {"r2SCAN": 0.359, "PBEsol": 0.143, "RPBE": 0.239}, "r2SCAN": {"without_the_guest": {"neighbours_ang": "6 N at 2.339", "bader_charge_e": 1.74}, "neighbours_ang": "6 N at 2.302", "move_off_the_site_ang": 0.0, "bader_charge_e": 1.04, "segregation_on_the_coarser_mesh_eV": 0.263}}, {"height_ang": -2.68, "segregation_energy_eV": {"r2SCAN": 0.027, "PBEsol": 0.06, "RPBE": 0.041}, "r2SCAN": {"without_the_guest": {"neighbours_ang": "3 N at 2.266, 3 N at 2.285", "bader_charge_e": 2.06}, "neighbours_ang": "3 N at 2.243, 3 N at 2.362", "move_off_the_site_ang": 0.24, "bader_charge_e": 1.12, "segregation_on_the_coarser_mesh_eV": -0.013}}, {"height_ang": -5.34, "segregation_energy_eV": {"r2SCAN": -0.078}, "r2SCAN": {"without_the_guest": {"neighbours_ang": "3 N at 2.289, 3 N at 2.311", "bader_charge_e": 1.95}, "neighbours_ang": "3 N at 2.297, 3 N at 2.348", "move_off_the_site_ang": 0.11, "bader_charge_e": 1.09, "segregation_on_the_coarser_mesh_eV": -0.125}}, {"height_ang": -7.97, "role": "the reference", "stands_at_eV": 0.0, "r2SCAN": {"without_the_guest": {"neighbours_ang": "3 N at 2.286, 3 N at 2.297", "bader_charge_e": 1.98}, "neighbours_ang": "3 N at 2.311, 3 N at 2.324", "move_off_the_site_ang": 0.03, "bader_charge_e": 1.12}}], "change_in_the_fault's_energy_for_each_percent_of_those_sites_mJ_per_m2": {"about": "It's an estimate for dilute guests spread at random, with no segregation. One part sums the energies on the 3 atomic planes of Zr nearest the fault, and is uncertain by about 4.1, from the reference alone. The other is from the fault's own stress, as each per cent changes the lattice by −0.052%, taken as alike along all axes.", "r2SCAN": 4.5, "its_parts": {"from_the_sites": 7.3, "from_the_lattice": -2.8}}, "relaxation_volume_at_the_reference_from_the_cell's_pressure_r2SCAN_ang3": -3.8, "clean_fault_r2SCAN": {"energy_mJ_per_m2": 43.8, "expansion_along_the_normal_ang": 0.08, "volume_for_each_site_ang3": 12.1}, "perfect_crystal_r2SCAN": {"space_group": "Fm-3m (225)", "unstrained_cell_to_which_the_indices_refer": {"a_ang": 4.586, "b_ang": 4.586, "c_ang": 4.586, "alpha": 90.0, "beta": 90.0, "gamma": 90.0}, "bulk_modulus_at_fixed_shape_and_sites_GPa": 262}, "structures_r2SCAN": {"about": "The atoms are those nearest the guest, in Å from it, with z along the fault's normal.", "cell_ang": [[9.729, 0.0, 0.0], [-4.864, 8.425, 0.0], [0.0, 0.0, 37.212]], "at_a_height_of_0.0_ang": ["Mo 0.000 0.000 0.000", "N -1.597 -0.922 -1.378", "N -1.597 -0.922 1.378", "N 0.000 1.844 -1.378", "N 0.000 1.844 1.378", "N 1.597 -0.922 -1.378", "N 1.597 -0.922 1.378", "Zr 1.603 2.786 0.000", "Zr -1.611 -2.781 0.000", "Zr 3.214 -0.004 0.000", "Zr 1.611 -2.781 0.000", "Zr -3.214 -0.004 0.000", "Zr -1.603 2.786 0.000", "Zr 1.617 0.934 -2.684", "Zr 1.617 0.934 2.684", "Zr 0.000 -1.868 -2.684", "Zr 0.000 -1.868 2.684", "Zr -1.617 0.934 -2.684", "Zr -1.617 0.934 2.684", "N 3.226 1.863 -1.391", "N 3.227 1.863 1.390", "N 0.000 -3.726 -1.391", "N 0.000 -3.726 1.390", "N -3.226 1.863 -1.391", "N -3.227 1.863 1.390", "N 0.000 0.000 -3.979", "N 0.000 0.000 3.979"], "at_the_reference": ["Mo 0.000 0.000 0.000", "N -1.645 -0.950 -1.316", "N 0.000 1.899 -1.316", "N 1.645 -0.950 -1.316", "N 1.634 0.943 1.357", "N 0.000 -1.887 1.357", "N -1.634 0.943 1.357", "Zr 1.603 0.925 -2.593", "Zr 0.000 -1.851 -2.593", "Zr -1.603 0.925 -2.593", "Zr 1.600 2.772 0.031", "Zr -1.600 -2.772 0.031", "Zr 3.200 0.000 0.031", "Zr 1.600 -2.772 0.031", "Zr -3.200 0.000 0.031", "Zr -1.600 2.772 0.031", "Zr -1.603 -0.925 2.623", "Zr 0.000 1.851 2.623", "Zr 1.603 -0.925 2.623", "N 0.000 0.000 -3.922", "N 3.240 1.870 -1.293", "N 0.000 -3.741 -1.293", "N -3.240 1.870 -1.293", "N 3.240 -1.871 1.335", "N 0.000 3.741 1.335", "N -3.240 -1.871 1.335", "N 0.000 0.000 3.999"]}, "notes_on_the_results": {"doubts": ["The two farthest sites differ by 0.078 eV, or 22% of the largest energy near the fault, so the reference is that uncertain."]}, "run_times": ["r²SCAN relaxation of the perfect crystal, in the DFT code (2 atoms): 22 s on 8 vCPUs (AMD EPYC).", "a search of a boundary's structures on the learned potential PET-MAD (28 atoms): 44 s on 16 vCPUs (Intel Xeon).", "r²SCAN relaxation of a fault, with single points of it and of the perfect crystal, in the DFT code (28 atoms): 509 s on 16 vCPUs (AMD EPYC).", "a search of a guest's sites and forms on the learned potential PET-MAD (252 atoms): 68 s on 16 vCPUs (AMD EPYC).", "r²SCAN runs of the wide cell without a guest, in the DFT code, 2 runs (252 atoms): 224 to 936 s each on 16 vCPUs (AMD EPYC).", "r²SCAN relaxation and single point of a guest at one site, in the DFT code, 8 runs (252 atoms): 1,098 to 3,201 s each on 32 vCPUs (AMD EPYC, Intel Xeon).", "r²SCAN relaxation and single point of a guest at one site, in the DFT code (252 atoms): 98 s on one H100.", "PBEsol search for the perfect crystal's volume, in the DFT code (2 atoms): 23 s on 8 vCPUs (Intel Xeon).", "PBEsol single points on r²SCAN's structures, in the DFT code, 3 runs (252 atoms): 34 to 49 s each on one H100.", "RPBE search for the perfect crystal's volume, in the DFT code (2 atoms): 23 s on 8 vCPUs (Intel Xeon).", "RPBE single points on r²SCAN's structures, in the DFT code, 3 runs (252 atoms): 1,516 to 3,602 s each on 16 vCPUs (AMD EPYC 9755, Intel Xeon, Intel Xeon 6975P-C)."]}